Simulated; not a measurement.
{"material": "P-62m TaN(10-11) on P2/c GdTaO₄(001)", "family": "metals on semiconductors and insulators", "design": {"substrate": "GdTaO4", "film": "TaN", "fit": 1}, "method": "One abrupt interface between two stoichiometric slabs in vacuum, at 0 K, with the film strained to the substrate. Indices are on the axes of each space group's standard setting. Each crystal was relaxed beforehand in r²SCAN+rVV10 in VASP. The learned potential PET-MAD ranked its faces and endings, and with D3 chose the arrangement, and but for magnetic metals and some other magnets set the film's thinning and inner displacements and each slab's far face, which DFT holds as they are. r²SCAN+rVV10 in our DFT code (PAW, 480 eV, dipole correction) relaxed up to 6 Å on each side of the interface, and the same atoms of each slab alone, for up to three pairs of endings. The values are those of the pair with the highest work of separation less the cost of its two cuts, which is the potential's less what the bare slabs gain in DFT. Band edges are those of the unstrained bulk crystals in HSE06, plus any spin–orbit shift from r²SCAN in VASP, lined up by the atoms' potentials in each slab's middle, and followed to the interface along any field there.", "check_against_measurements": {"summary": "The barriers were compared with published measurements on 249 pairs, whatever face was measured and with a pair's two barriers related by its measured gap, and were 0.45 eV off for electrons and 0.53 for holes (root mean square), with the largest misses on wide gaps. Their differences between two substrates under one metal beat predicting none, though for electrons only narrowly without the gaps of over 5 eV, but those between two metals on one substrate didn't: they were 0.44 eV off against 0.38, though 70% of those measured at 0.2 eV or more had the right sign. The works were compared with those of 62 pairs, mostly from liquid drops on ceramics or glass and then raised by 28% (the median by which the solid metals' calculated surface energies exceed their liquids' measured surface tensions), and were 0.76 J/m² too high on average, most of all on nitrides, SiC and diamond, and their differences were worse than predicting none (1.04 against 0.54 J/m²). The dipole is unchecked. Where two metals' barriers were calculated to differ by 0.65 eV or more, the measured difference was typically a third of that, so a ranking of metals is the calculation's, and may not hold in real contacts. The 25 electron barriers that were calculated at 0.6 eV or less, with 1.5 eV or more for holes, were 0.5 eV too low on average. About a fifth of the library was added after this comparison: most of its magnets, ordered alloys and semimetals, every crystal of over 24 atoms, and those with Pr, Nd or a noble gas. Eleven electron barriers with those metals, seven of them Cr's, were then 0.77 eV off, or 0.43 without Cr on BN, which was 2.2 eV too low. Three more were stopped unfinished.", "properties": {"electron barrier": {"bar": "missed, with an error in a change of substrate of 0.63 eV, against a bar of 0.40 and 1.31 for predicting no change", "least_change_taken_as_resolved": "0.65 eV"}, "hole barrier": {"bar": "missed, with an error in a change of substrate of 0.80 eV, against a bar of 0.40 and 1.71 for predicting no change", "least_change_taken_as_resolved": "0.8 eV"}}, "failed": {"a barrier's change between two metals on one substrate": "an error of 0.44 eV, against a bar of 0.40 and 0.38 for predicting no change", "work of separation": "an error in a change of 1.04 J/m², against a bar of 0.45 and 0.54 for predicting no change"}}, "known_limit": "Against measurements of liquid metals on crystals with a gap, this method's works of separation did worse than predicting no change. They are those of ideal, clean faces, and can be many times the measured ones, above all on diamond, SiC and nitrides. Where our DFT code holds a lanthanide's 4f shell in the core, it uses pslibrary's PAW files with an added f projector. That projector was set by agreement with VASP, so a repeat in VASP isn't wholly independent.", "warnings": ["The 4f electrons of Gd are held in the core, as for a trivalent atom, by pslibrary's PAW files with an added f projector that was set by agreement with VASP.", "Nothing tests how far the two crystals would react in time, or whether this interface could be grown. Other faces, endings or oxygen contents can give very different values."], "caution": "Some of these results are doubtful; see the notes after them.", "substrate": {"formula": "GdTaO4", "space_group": "P2/c", "lattice_lengths_A": [5.141, 5.462, 5.326], "face": "(001)", "cells_in_the_ending": 1, "outer_planes_before_relaxing": "O, O at 0.5 Å, GdTa at 1.3 Å, O at 2.1 Å (the cut goes through a plane of O₂, and leaves it partly filled, with O)", "on_the_relaxed_bare_face": "each element's outermost atom lies at a depth of 0.0 Å for O, 1.1 Å for Gd and 1.1 Å for Ta", "hse06_gap_eV": 5.6, "r2scan_rvv10_gap_without_spin_orbit_coupling_eV": 4.54, "spin_orbit_coupling_included": true, "bare_ionisation_energy_eV": 8.46, "bare_electron_affinity_eV": 2.85}, "film": {"formula": "TaN", "space_group": "P-62m", "lattice_lengths_A": [5.193, 5.193, 2.905], "face": "(10-11)", "cells_in_the_ending": 1, "outer_planes_before_relaxing": "N, Ta at 0.6 Å, TaN at 1.0 Å, Ta at 1.4 Å", "on_the_relaxed_bare_face": "each element's outermost atom lies at a depth of 0.0 Å for N and 0.6 Å for Ta", "note": "The lattice lengths are the unstrained crystal's, and the bare levels the strained film's.", "bare_work_function_eV": 4.08}, "fit": "2 cells of TaN(10-11) on 2 of GdTaO₄(001), with [1-210] along [100], in 56.2 Å² and 144 atoms; the film is strained by +2.0% and −1.0% in the plane and −0.1% along its normal", "values": {"electron_barrier_eV": 1.22, "hole_barrier_eV": 4.39, "work_of_separation_J_per_m2": 1.95, "shortest_distance_across_A": 1.94, "interface_dipole_eV": 0.01}, "standard_errors": {}, "definitions": {"electron_barrier_eV": "The substrate's conduction edge less the Fermi level.", "hole_barrier_eV": "The Fermi level less the substrate's valence edge.", "work_of_separation_J_per_m2": "The energy to part the interface into two relaxed slabs, with the film still strained.", "shortest_distance_across_A": "The shortest distance between an atom of the substrate and one of the film.", "interface_dipole_eV": "How far joining raises the film's levels against the substrate's, from where a common vacuum level puts them."}, "search": ["the learned potential PET-MAD, with D3's dispersion, relaxed 32 placings, and has a work of separation of 1.94 J/m² for this one", "GdTaO₄ ends, before relaxing and in one cell of its face, in O, O at 0.5 Å, GdTa at 1.3 Å, O at 2.1 Å (the cut goes through a plane of O₂, and leaves it partly filled, with O)", "TaN ends, before relaxing and in one cell of its face, in N, Ta at 0.6 Å, TaN at 1.0 Å, Ta at 1.4 Å", "the potential has no spin, and was given Y in place of Gd"], "other_endings": [], "bonding": "shortest distance across 1.94 Å (Ta–O, the film's atom first); contacts within 1.17 times their covalent radii and 0.7 Å of both atoms' shortest: Ta–O 8.9 per nm² at 1.94–2.22 Å, N–Gd 3.6 per nm² at 2.31–2.67 Å, N–Ta 1.8 per nm² at 2.39 Å", "structure": {"cell_A": [[5.141, 0.0, 0.0], [0.0, 10.923, 0.0], [0.0, 0.0, 44.8]], "symbols": "O O Gd Ta O O O O Gd Ta O O O O Gd Ta O O O O Gd Ta O O O O Gd Ta O O O O Gd Ta O O O O Gd Ta O O O O Gd Ta O O O O Gd Ta O O O O Gd Ta O O O O Gd Ta O O O O Gd Ta O O O O Gd Ta O O O O Gd Ta O O N Ta Ta N Ta N N Ta Ta N Ta N N Ta Ta N Ta N N Ta Ta N Ta N N Ta Ta N Ta N N Ta Ta N Ta N N Ta Ta N Ta N N Ta Ta N Ta N N Ta Ta N Ta N N Ta Ta N Ta N", "substrate_atoms": 84, "positions_from_the_learned_potential_A": [[0.25, 2.74, 7.19], [3.38, 5.14, 7.37], [1.88, 1.29, 8.29], [4.48, 3.94, 8.23], [0.67, 5.08, 8.98], [3.16, 2.97, 9.32], [0.49, 2.45, 9.79], [3.1, 0.41, 10.05], [1.69, 4.16, 10.87], [4.28, 1.62, 10.88], [0.29, 0.4, 11.68], [2.93, 2.41, 12.09], [0.17, 3.02, 12.3], [2.78, 5.01, 12.72], [1.39, 1.28, 13.5], [3.96, 3.79, 13.5], [0.0, 5.01, 14.28], [2.63, 3.07, 14.78], [4.99, 2.39, 14.87], [2.47, 0.46, 15.36], [1.08, 4.18, 16.15], [3.65, 1.68, 16.15], [4.84, 0.46, 16.93], [2.32, 2.39, 17.42], [4.68, 3.07, 17.51], [2.16, 5.01, 18.01], [0.77, 1.28, 18.79], [3.34, 3.79, 18.79], [4.53, 5.01, 19.57], [2.03, 3.01, 20.02], [4.42, 2.39, 20.16], [1.87, 0.42, 20.72], [0.52, 4.18, 21.3], [3.12, 1.62, 21.39], [4.31, 0.46, 22.27], [1.89, 2.57, 22.54], [4.31, 3.03, 22.83], [1.51, 5.3, 23.06], [0.45, 1.39, 23.96], [2.99, 4.25, 23.6], [4.08, 4.98, 24.97], [1.8, 3.47, 24.82], [0.25, 8.2, 7.19], [3.38, 10.6, 7.37], [1.88, 6.76, 8.29], [4.48, 9.41, 8.23], [0.67, 10.54, 8.98], [3.16, 8.44, 9.32], [0.49, 7.91, 9.79], [3.1, 5.87, 10.05], [1.69, 9.62, 10.87], [4.28, 7.09, 10.88], [0.29, 5.86, 11.68], [2.93, 7.87, 12.09], [0.17, 8.48, 12.3], [2.78, 10.47, 12.72], [1.39, 6.74, 13.5], [3.96, 9.25, 13.5], [0.0, 10.47, 14.28], [2.63, 8.53, 14.78], [4.99, 7.86, 14.87], [2.47, 5.92, 15.36], [1.08, 9.64, 16.15], [3.65, 7.14, 16.15], [4.84, 5.92, 16.93], [2.32, 7.86, 17.42], [4.68, 8.53, 17.51], [2.16, 10.47, 18.01], [0.77, 6.74, 18.79], [3.34, 9.25, 18.79], [4.53, 10.47, 19.57], [2.0, 8.52, 20.11], [4.37, 7.83, 20.27], [1.86, 5.92, 20.58], [0.44, 9.65, 21.51], [2.95, 7.17, 21.44], [3.99, 5.7, 22.33], [1.61, 7.97, 22.7], [3.99, 8.35, 22.88], [1.63, 10.48, 23.5], [0.09, 6.79, 23.99], [2.65, 9.07, 24.3], [4.14, 10.13, 24.77], [1.01, 8.39, 25.4], [3.44, 10.46, 37.61], [4.38, 8.82, 37.01], [1.83, 6.51, 36.73], [3.81, 6.73, 36.82], [1.82, 10.14, 36.34], [0.88, 8.13, 35.82], [3.42, 8.99, 35.24], [4.41, 7.13, 34.72], [4.41, 10.54, 34.33], [1.29, 10.51, 34.3], [1.84, 8.42, 33.91], [0.85, 6.56, 33.36], [3.42, 7.41, 32.82], [1.84, 0.08, 32.27], [4.41, 8.91, 31.87], [1.29, 8.91, 31.87], [1.85, 6.83, 31.45], [3.42, 10.41, 30.94], [3.42, 5.82, 30.36], [1.86, 9.38, 29.82], [4.42, 7.31, 29.38], [1.3, 7.33, 29.36], [4.43, 10.66, 29.08], [3.46, 8.82, 28.46], [0.92, 9.7, 27.91], [1.94, 7.82, 27.26], [4.36, 5.84, 26.91], [3.85, 0.23, 27.14], [4.47, 9.21, 26.59], [3.54, 7.46, 25.75], [0.87, 5.0, 37.61], [1.81, 3.36, 37.01], [4.4, 1.05, 36.73], [1.24, 1.27, 36.82], [4.39, 4.68, 36.34], [3.45, 2.67, 35.82], [0.85, 3.53, 35.24], [1.84, 1.67, 34.72], [1.84, 5.08, 34.33], [3.86, 5.05, 34.3], [4.41, 2.96, 33.91], [3.42, 1.1, 33.36], [0.85, 1.94, 32.82], [4.41, 5.54, 32.27], [1.83, 3.45, 31.87], [3.86, 3.45, 31.87], [4.41, 1.36, 31.48], [0.86, 4.97, 30.91], [0.86, 0.33, 30.41], [4.41, 3.97, 29.82], [1.83, 1.85, 29.47], [3.86, 1.86, 29.5], [1.83, 5.28, 28.95], [0.83, 3.39, 28.53], [3.45, 4.22, 27.84], [4.4, 2.21, 27.5], [1.9, 0.36, 27.13], [1.2, 5.71, 26.89], [1.84, 3.42, 26.73], [0.78, 1.68, 26.18]], "relaxed_positions_A": [[0.25, 2.74, 7.19], [3.38, 5.14, 7.37], [1.88, 1.29, 8.29], [4.48, 3.94, 8.23], [0.67, 5.08, 8.98], [3.16, 2.97, 9.32], [0.49, 2.45, 9.79], [3.1, 0.41, 10.05], [1.69, 4.16, 10.87], [4.28, 1.62, 10.88], [0.29, 0.4, 11.68], [2.93, 2.41, 12.09], [0.17, 3.02, 12.3], [2.78, 5.01, 12.72], [1.39, 1.28, 13.5], [3.96, 3.79, 13.5], [0.0, 5.01, 14.28], [2.63, 3.07, 14.78], [4.99, 2.39, 14.87], [2.47, 0.46, 15.36], [1.08, 4.18, 16.15], [3.65, 1.68, 16.15], [4.84, 0.46, 16.93], [2.32, 2.39, 17.42], [4.68, 3.07, 17.51], [2.16, 5.01, 18.01], [0.77, 1.28, 18.79], [3.34, 3.79, 18.79], [4.53, 5.01, 19.57], [2.01, 3.04, 20.01], [4.38, 2.42, 20.16], [1.85, 0.5, 20.71], [0.57, 4.24, 21.36], [3.07, 1.7, 21.44], [4.27, 0.52, 22.21], [1.91, 2.68, 22.67], [4.33, 3.12, 22.85], [1.87, 5.64, 22.82], [0.3, 1.4, 24.03], [3.08, 4.38, 23.69], [4.04, 5.29, 25.03], [1.5, 4.28, 24.74], [0.25, 8.2, 7.19], [3.38, 10.6, 7.37], [1.88, 6.76, 8.29], [4.48, 9.41, 8.23], [0.67, 10.54, 8.98], [3.16, 8.44, 9.32], [0.49, 7.91, 9.79], [3.1, 5.87, 10.05], [1.69, 9.62, 10.87], [4.28, 7.09, 10.88], [0.29, 5.86, 11.68], [2.93, 7.87, 12.09], [0.17, 8.48, 12.3], [2.78, 10.47, 12.72], [1.39, 6.74, 13.5], [3.96, 9.25, 13.5], [0.0, 10.47, 14.28], [2.63, 8.53, 14.78], [4.99, 7.86, 14.87], [2.47, 5.92, 15.36], [1.08, 9.64, 16.15], [3.65, 7.14, 16.15], [4.84, 5.92, 16.93], [2.32, 7.86, 17.42], [4.68, 8.53, 17.51], [2.16, 10.47, 18.01], [0.77, 6.74, 18.79], [3.34, 9.25, 18.79], [4.53, 10.47, 19.57], [2.02, 8.55, 20.1], [4.37, 7.82, 20.29], [1.98, 5.93, 20.45], [0.44, 9.67, 21.51], [2.95, 7.11, 21.53], [4.23, 5.77, 22.34], [1.68, 8.11, 22.68], [4.06, 8.39, 22.95], [1.73, 10.65, 23.42], [0.28, 6.87, 24.03], [2.74, 9.29, 24.25], [4.28, 10.36, 24.64], [1.12, 8.59, 25.37], [3.58, 10.8, 37.54], [4.52, 9.16, 36.93], [1.97, 6.84, 36.65], [3.95, 7.07, 36.74], [1.96, 10.48, 36.26], [1.02, 8.46, 35.75], [3.56, 9.33, 35.16], [4.56, 7.47, 34.64], [4.55, 10.88, 34.25], [1.43, 10.85, 34.23], [1.98, 8.76, 33.83], [0.99, 6.9, 33.28], [3.56, 7.74, 32.74], [1.98, 0.41, 32.2], [4.55, 9.25, 31.79], [1.43, 9.25, 31.79], [1.98, 7.17, 31.37], [3.55, 10.75, 30.85], [3.54, 6.14, 30.3], [2.0, 9.72, 29.74], [4.55, 7.65, 29.35], [1.44, 7.66, 29.32], [4.57, 11.0, 28.98], [3.58, 9.16, 28.38], [1.04, 10.02, 27.84], [2.04, 8.11, 27.24], [4.49, 6.15, 26.96], [4.01, 0.59, 27.04], [4.6, 9.52, 26.51], [3.68, 7.77, 25.84], [1.01, 5.34, 37.54], [1.95, 3.7, 36.93], [4.54, 1.38, 36.65], [1.38, 1.61, 36.74], [4.53, 5.02, 36.26], [3.59, 3.0, 35.75], [0.99, 3.87, 35.16], [1.98, 2.01, 34.64], [1.98, 5.41, 34.25], [4.0, 5.39, 34.23], [4.55, 3.3, 33.83], [3.56, 1.44, 33.28], [0.99, 2.28, 32.74], [4.55, 5.87, 32.2], [1.98, 3.79, 31.79], [4.0, 3.79, 31.79], [4.56, 1.7, 31.39], [0.98, 5.3, 30.83], [0.99, 0.66, 30.33], [4.54, 4.27, 29.75], [1.97, 2.19, 29.4], [4.0, 2.18, 29.4], [1.95, 5.58, 28.91], [0.96, 3.71, 28.45], [3.54, 4.55, 27.83], [4.52, 2.6, 27.37], [2.03, 0.69, 27.04], [1.33, 6.05, 26.89], [1.92, 3.84, 26.58], [0.94, 2.09, 26.14]], "largest_force_eV_per_A": 0.077}, "notes_on_the_results": {"warnings": ["GdTaO₄'s bare levels, and so the dipole, are those of its partly filled plane, and may be far from a real surface's. So may the line-up, where the crystals hardly bond.", "The joined cell has rearranged, moving an atom of O in GdTaO₄ by 1.4 Å, and another search could end elsewhere."]}, "run_times": ["structure search with the learned potential PET-MAD and D3 (144 atoms): 452 s on 16 vCPUs (AMD EPYC).", "r²SCAN+rVV10 potentials and edges of a bulk crystal in our DFT code (12 atoms): 5 s on 16 vCPUs (AMD EPYC).", "HSE06 band edges of a bulk crystal in our DFT code (12 atoms): 31 s on 16 vCPUs (AMD EPYC).", "r²SCAN+rVV10 relaxation of a slab in our DFT code, 4 runs (84 to 144 atoms): 175 to 3,951 s each on 16 vCPUs (AMD EPYC).", "r²SCAN+rVV10 single point of a slab in our DFT code, 2 runs (84 to 144 atoms): 284 to 2,204 s each on 16 vCPUs (AMD EPYC, Intel Xeon).", "r²SCAN+rVV10 relaxation of a slab in our DFT code (60 atoms): 49 s on 16 vCPUs (AMD EPYC).", "r²SCAN+rVV10 single point of a slab in our DFT code (60 atoms): 69 s on 16 vCPUs (AMD EPYC)."]}